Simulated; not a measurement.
{"formula": "LaPt2GaAl", "space_group": "P4/nmm", "property": "plasma frequency and Fermi velocity", "method": {"name": "r²SCAN", "program": "The DFT code and BoltzTraP2 26.3.1", "known_error": "In our tests on 28 metals, its plasma frequencies missed the measured ones by 13% in the median and were mostly too high, most of all in the magnets Fe and FeSn, at 1.7 and 2.6 times the measured."}, "notes": ["BoltzTraP2 interpolated the bands from 680 irreducible k-points. The sums over the Fermi surface are at 300 K, without spin–orbit coupling. The plasma frequency is Drude's, unscreened. All electrons are taken to have one mean free path λ, which isn't calculated. Correlations that make electrons heavier are left out."], "structure": {"origin_choice": 2, "cell": {"a": 4.288, "c": 10.583}, "sites": [["La", "2c", 0.25, 0.25, 0.2492], ["Pt", "2a", 0.75, 0.25, 0], ["Pt", "2c", 0.25, 0.25, 0.6302], ["Ga", "2c", 0.25, 0.25, 0.8706], ["Al", "2b", 0.75, 0.25, 0.5]], "relaxed_in": "r²SCAN", "starting_structure": "a guess, made by putting other elements into another crystal's structure, and relaxing or resizing it with learned potentials"}, "values": {"plasma_frequency_eV": 4.06, "rms_fermi_velocity_1e5_m_per_s": 3.64, "resistivity_times_mean_free_path_1e-16_ohm_m2": 12.3, "lowest_plasma_frequency_eV": 2.49, "highest_plasma_frequency_eV": 4.66, "resistivity_times_mean_free_path_along_best_axis_1e-16_ohm_m2": 9.6, "resistivity_times_mean_free_path_along_worst_axis_1e-16_ohm_m2": 28.1}, "ground_state": {"method": "r²SCAN", "program": "dft", "energy_above_hull_meV_per_atom": 6, "magnetic_order": "none"}, "notes_on_the_results": {"notes": ["The plasma frequency is 4.66 eV in the ab plane and 2.49 along c, with a root mean square of 4.06. On their own k-mesh, these sums have 0.93 states per eV and atom at the Fermi level.", "The resistivity times λ is 9.60 × 10⁻¹⁶ Ω m² in the ab plane and 28.1 along c, with a harmonic mean of 12.3."]}, "run_times": {"this_property": ["r²SCAN single point with band energies (10 atoms, 256 k-points, bands at 50 k-points): 17 s on 4 vCPUs (Intel Xeon).", "r²SCAN single point with band energies, 6 runs (10 atoms, 256 k-points): from 10 s (bands at 115 k-points) to 20 s (bands at 680 k-points) on 16 vCPUs (AMD EPYC), summing to 87 s.", "BoltzTraP2, band interpolation and Boltzmann transport, 4 runs (10 atoms, 10 bands): from 5 s (115 irreducible k-points) to 11 s (680 irreducible k-points) on 4 vCPUs (AMD EPYC), summing to 30 s.", "Together these used 26 vCPU-minutes."]}}